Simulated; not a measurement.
{"material": "Ia-3 In₂O₃(100) on P2₁/m TiS₃(001)", "family": "junctions of semiconductors and insulators", "design": {"substrate": "TiS3", "film": "In2O3", "fit": 1}, "method": "One abrupt interface between two stoichiometric slabs in vacuum, at 0 K, with the film strained to the substrate. Indices are on the axes of each space group's standard setting. Each crystal was relaxed beforehand in r²SCAN+rVV10 in VASP. The learned potential PET-MAD ranked its faces and endings, and with D3 chose the arrangement, and but for magnetic metals and some other magnets set the film's thinning and inner displacements and each slab's far face, which DFT holds as they are. r²SCAN+rVV10 in our DFT code (PAW, 480 eV, dipole correction) relaxed up to 6 Å on each side of the interface, and the same atoms of each slab alone, for up to three pairs of endings. The values are those of the pair with the highest work of separation less the cost of its two cuts, which is the potential's less what the bare slabs gain in DFT. Band edges are those of the unstrained bulk crystals in HSE06, plus any spin–orbit shift from r²SCAN in VASP, lined up by the atoms' potentials in each slab's middle, and followed to the interface along any field there.", "check_against_measurements": {"summary": "The valence offsets were compared with published measurements on 103 pairs, whatever face was measured, and the conduction offsets on 40, many of them derived from measured gaps. They were 0.91 and 0.93 eV off (root mean square). Half of the valence offsets were within 0.38 eV, but 19 missed by over 1 eV, and the worst by 3.9 eV. Sorted afterwards, those with a face that is said to be made neutral by a partly filled plane, or with a warning of a field, did no better than predicting no change, and those with a gap of over 6 eV were about 1.2 eV off. The work and the dipole are unchecked. About a fifth of the library was added after this comparison: most of its magnets, ordered alloys and semimetals, every crystal of over 24 atoms, and those with Pr, Nd or a noble gas.", "properties": {"valence offset": {"bar": "missed, with a mean error in a change of 0.92 eV, against a bar of 0.35 and 1.76 for predicting no change", "least_change_taken_as_resolved": "0.95 eV"}, "conduction offset": {"bar": "missed, with a mean error in a change of 0.70 eV, against a bar of 0.35 and 1.42 for predicting no change", "least_change_taken_as_resolved": "0.95 eV"}}}, "warnings": ["Only those faces of In₂O₃ that have small cells were tried, so it may have one of lower energy.", "Nothing tests how far the two crystals would react in time, or whether this interface could be grown. Other faces, endings or oxygen contents can give very different values."], "caution": "Some of these results are doubtful; see the notes after them.", "substrate": {"formula": "TiS3", "space_group": "P2_1/m", "lattice_lengths_A": [4.988, 3.403, 8.81], "face": "(001)", "cells_in_the_ending": 1, "outer_planes_before_relaxing": "S₂, Ti at 1.5 Å, S at 2.4 Å", "on_the_relaxed_bare_face": "each element's outermost atom lies at a depth of 0.0 Å for S and 1.5 Å for Ti", "hse06_gap_eV": 1.09, "r2scan_rvv10_gap_without_spin_orbit_coupling_eV": 0.49, "spin_orbit_coupling_included": false, "bare_ionisation_energy_eV": 5.85, "bare_electron_affinity_eV": 4.76}, "film": {"formula": "In2O3", "space_group": "Ia-3", "lattice_lengths_A": [10.15, 10.15, 10.15], "face": "(100)", "cells_in_the_ending": 1, "outer_planes_before_relaxing": "O₂, In₂ at 1.2 Å, In₂ at 1.5 Å, O₆ at 2.3 Å (the cut goes through a plane of O₈, and leaves it partly filled, with O₂)", "on_the_relaxed_bare_face": "each element's outermost atom lies at a depth of 0.0 Å for O and 1.2 Å for In", "note": "The lattice lengths are the unstrained crystal's, and the bare levels the strained film's.", "hse06_gap_eV": 2.6, "r2scan_rvv10_gap_without_spin_orbit_coupling_eV": 1.61, "spin_orbit_coupling_included": true, "bare_ionisation_energy_eV": 8.43, "bare_electron_affinity_eV": 5.83}, "fit": "1 cell of In₂O₃(100) on 6 of TiS₃(001), with [010] along [100], in 101.8 Å² and 304 atoms; the film is strained by +0.6% and −1.7% in the plane and +0.6% along its normal", "values": {"valence_offset_eV": -2.13, "conduction_offset_eV": -0.62, "work_of_separation_J_per_m2": 0.34, "shortest_distance_across_A": 1.56, "interface_dipole_eV": 0.45, "alignment": "staggered (type II), with the lower conduction edge in In₂O₃ and the higher valence edge in TiS₃"}, "standard_errors": {"work_of_separation_J_per_m2": 0.08, "valence_offset_eV": 0.47, "conduction_offset_eV": 0.47, "interface_dipole_eV": 0.24, "shortest_distance_across_A": 0.01}, "definitions": {"valence_offset_eV": "The film's valence edge less the substrate's.", "conduction_offset_eV": "The film's conduction edge less the substrate's.", "work_of_separation_J_per_m2": "The energy to part the interface into two relaxed slabs, with the film still strained.", "shortest_distance_across_A": "The shortest distance between an atom of the substrate and one of the film.", "interface_dipole_eV": "How far joining raises the film's levels against the substrate's, from where a common vacuum level puts them.", "standard_errors": "Rough allowances for tied endings, a field in a slab, charge in r²SCAN's bands or a semimetal's gap on the k-mesh. They aren't statistical, and leave out the method's own error."}, "search": ["the learned potential PET-MAD, with D3's dispersion, relaxed 30 placings of 2 pairs of endings, and has a work of separation of 0.56 J/m² for this one", "TiS₃ ends, before relaxing and in one cell of its face, in S₂, Ti at 1.5 Å, S at 2.4 Å", "In₂O₃ ends, before relaxing and in one cell of its face, in O₂, In₂ at 1.2 Å, In₂ at 1.5 Å, O₆ at 2.3 Å (the cut goes through a plane of O₈, and leaves it partly filled, with O₂)"], "other_endings": ["in the same DFT with In₂O₃ ending in O, In₂ at 1.2 Å, In₂ at 1.5 Å, O₇ at 2.4 Å (the cut goes through a plane of O₈, and leaves it partly filled, with O), which ranks 0.00 J/m² behind: valence offset −1.29 eV, conduction offset +0.23 eV, dipole +0.18 eV and work of separation 0.50 J/m², with a bare ionisation energy of 7.32 eV for In₂O₃ and O–S nearest across (its joined cell's furthest atom, of O, moved 1.12 Å; less sure, for a field in a slab, next to no gap in the joined cell and states deep in a bare slab's gap)", "another pair of endings ties with the first, in this ranking or in the potential's alone, so its values could have come first"], "bonding": "shortest distance across 1.56 Å (O–S, the film's atom first); contacts within 1.17 times their covalent radii and 0.7 Å of both atoms' shortest: O–S 1.0 per nm² at 1.56 Å, In–S 2.9 per nm² at 2.57–2.85 Å", "structure": {"cell_A": [[0.0, 9.976, 0.0], [-10.209, 0.0, 0.0], [0.0, 0.0, 60.48]], "symbols": "S S Ti S S Ti S S S S Ti S S Ti S S S S Ti S S Ti S S S S Ti S S Ti S S S S Ti S S Ti S S S S Ti S S Ti S S S S Ti S S Ti S S S S Ti S S Ti S S S S Ti S S Ti S S S S Ti S S Ti S S S S Ti S S Ti S S S S Ti S S Ti S S S S Ti S S Ti S S S S Ti S S Ti S S S S Ti S S Ti S S S S Ti S S Ti S S S S Ti S S Ti S S S S Ti S S Ti S S O O In In In In O O O O O O O O O O In In In In In In In In O O O O O O O O O O O O In In In In In In In In O O O O O O O O O O O O In In In In In In In In O O O O O O O O O O O O In In In In In In In In O O O O O O O O O O O O In In In In In In In In O O O O O O O O O O O O In In In In In In In In O O O O O O O O O O O O In In In In In In In In O O O O O O O O O O In In In In O O", "substrate_atoms": 144, "positions_from_the_learned_potential_A": [[-5.95, 4.88, 6.66], [-5.96, 1.92, 6.66], [-4.25, 0.9, 8.16], [-4.25, 3.4, 9.06], [-5.95, 0.9, 9.92], [-5.96, 3.39, 10.82], [-4.25, 2.37, 12.31], [-4.25, 4.4, 12.34], [-5.96, 1.03, 15.37], [-5.96, 3.06, 15.4], [-4.25, 2.03, 16.89], [-4.25, 4.53, 17.78], [-5.96, 2.03, 18.66], [-5.96, 4.53, 19.56], [-4.25, 3.51, 21.05], [-4.25, 0.55, 21.07], [-5.96, 2.17, 24.11], [-5.96, 4.2, 24.14], [-4.25, 3.17, 25.62], [-4.22, 0.64, 26.54], [-5.93, 3.16, 27.38], [-6.06, 0.67, 28.15], [-4.22, 4.7, 29.82], [-4.35, 1.62, 29.69], [-5.95, 9.86, 6.66], [-5.96, 6.91, 6.66], [-4.25, 5.89, 8.16], [-4.25, 8.39, 9.06], [-5.95, 5.89, 9.92], [-5.96, 8.38, 10.82], [-4.25, 7.36, 12.31], [-4.25, 9.39, 12.34], [-5.96, 6.02, 15.37], [-5.96, 8.05, 15.4], [-4.25, 7.02, 16.89], [-4.25, 9.52, 17.78], [-5.96, 7.02, 18.66], [-5.96, 9.52, 19.56], [-4.25, 8.49, 21.05], [-4.25, 5.53, 21.07], [-5.96, 7.16, 24.11], [-5.96, 9.18, 24.14], [-4.25, 8.16, 25.62], [-4.23, 5.67, 26.5], [-5.93, 8.18, 27.4], [-5.87, 5.7, 28.24], [-3.85, 9.7, 30.32], [-4.43, 6.73, 29.97], [-2.55, 4.88, 6.66], [-2.56, 1.92, 6.66], [-0.85, 0.9, 8.16], [-0.85, 3.4, 9.06], [-2.55, 0.9, 9.92], [-2.55, 3.39, 10.82], [-0.85, 2.37, 12.31], [-0.85, 4.4, 12.34], [-2.55, 1.03, 15.37], [-2.55, 3.06, 15.4], [-0.85, 2.03, 16.89], [-0.85, 4.53, 17.78], [-2.55, 2.03, 18.66], [-2.55, 4.53, 19.56], [-0.85, 3.51, 21.05], [-0.85, 0.55, 21.07], [-2.55, 2.17, 24.11], [-2.55, 4.2, 24.14], [-0.85, 3.17, 25.62], [-0.85, 0.68, 26.55], [-2.56, 3.15, 27.4], [-2.51, 0.62, 28.33], [-0.92, 4.57, 29.64], [-0.86, 1.62, 29.87], [-2.55, 9.86, 6.66], [-2.56, 6.91, 6.66], [-0.85, 5.89, 8.16], [-0.85, 8.39, 9.06], [-2.55, 5.89, 9.92], [-2.55, 8.38, 10.82], [-0.85, 7.36, 12.31], [-0.85, 9.39, 12.34], [-2.55, 6.02, 15.37], [-2.55, 8.05, 15.4], [-0.85, 7.02, 16.89], [-0.85, 9.52, 17.78], [-2.55, 7.02, 18.66], [-2.55, 9.52, 19.56], [-0.85, 8.49, 21.05], [-0.85, 5.53, 21.07], [-2.55, 7.16, 24.11], [-2.55, 9.18, 24.14], [-0.85, 8.16, 25.62], [-0.89, 5.66, 26.48], [-2.56, 8.16, 27.43], [-2.55, 5.7, 28.28], [-0.69, 9.56, 29.77], [-0.89, 6.58, 29.89], [-9.35, 4.88, 6.66], [-9.36, 1.92, 6.66], [-7.66, 0.9, 8.16], [-7.66, 3.4, 9.06], [-9.36, 0.9, 9.92], [-9.36, 3.39, 10.82], [-7.66, 2.37, 12.31], [-7.66, 4.4, 12.34], [-9.36, 1.03, 15.37], [-9.36, 3.06, 15.4], [-7.66, 2.03, 16.89], [-7.66, 4.53, 17.78], [-9.36, 2.03, 18.66], [-9.36, 4.53, 19.56], [-7.66, 3.51, 21.05], [-7.66, 0.55, 21.07], [-9.36, 2.17, 24.11], [-9.36, 4.2, 24.14], [-7.66, 3.17, 25.62], [-7.7, 0.7, 26.46], [-9.36, 3.16, 27.38], [-9.32, 0.66, 28.3], [-7.57, 4.57, 29.53], [-7.69, 1.63, 29.84], [-9.35, 9.86, 6.66], [-9.36, 6.91, 6.66], [-7.66, 5.89, 8.16], [-7.66, 8.39, 9.06], [-9.36, 5.89, 9.92], [-9.36, 8.38, 10.82], [-7.66, 7.36, 12.31], [-7.66, 9.39, 12.34], [-9.36, 6.02, 15.37], [-9.36, 8.05, 15.4], [-7.66, 7.02, 16.89], [-7.66, 9.52, 17.78], [-9.36, 7.02, 18.66], [-9.36, 9.52, 19.56], [-7.66, 8.49, 21.05], [-7.66, 5.53, 21.07], [-9.36, 7.16, 24.11], [-9.36, 9.18, 24.14], [-7.66, 8.16, 25.62], [-7.66, 5.7, 26.53], [-9.36, 8.15, 27.39], [-9.47, 5.63, 28.24], [-7.5, 9.58, 29.73], [-7.71, 6.57, 29.73], [-1.86, 6.13, 53.82], [-4.27, 3.78, 53.82], [-5.12, 2.49, 52.61], [-1.02, 7.43, 52.61], [-8.17, 9.95, 52.06], [-3.07, 4.96, 52.57], [-9.36, 8.21, 51.91], [-1.73, 3.51, 51.55], [-4.42, 6.42, 51.56], [-6.99, 1.71, 51.91], [-1.99, 8.92, 51.53], [-4.15, 1.0, 51.53], [-4.52, 3.69, 50.96], [-9.55, 1.11, 51.06], [-1.63, 6.24, 50.97], [-6.81, 8.81, 51.05], [-3.14, 7.53, 50.28], [-3.0, 2.4, 50.27], [-8.15, 2.37, 50.12], [-8.2, 7.55, 50.12], [-5.52, 0.27, 50.18], [-0.73, 4.64, 50.11], [-0.62, 9.66, 50.18], [-5.42, 5.29, 50.11], [-1.64, 1.18, 49.16], [-6.8, 3.79, 49.26], [-4.51, 8.75, 49.16], [-9.56, 6.13, 49.25], [-7.14, 1.01, 48.86], [-9.22, 8.91, 48.86], [-4.02, 6.09, 48.74], [-2.13, 3.83, 48.74], [-6.81, 6.5, 48.91], [-4.39, 1.51, 48.72], [-1.76, 8.42, 48.72], [-9.55, 3.43, 48.91], [-8.18, 4.96, 48.0], [-3.08, 9.95, 47.95], [-0.88, 2.47, 47.62], [-0.22, 7.46, 47.64], [-5.28, 7.46, 47.62], [-5.93, 2.46, 47.64], [-3.08, 4.96, 47.25], [-8.18, 9.95, 47.28], [-4.42, 3.4, 46.51], [-6.84, 8.39, 46.51], [-9.52, 1.53, 46.51], [-1.74, 6.52, 46.51], [-4.07, 8.87, 46.43], [-2.09, 1.05, 46.43], [-7.19, 3.88, 46.43], [-9.17, 6.04, 46.43], [-9.61, 8.77, 46.06], [-4.51, 6.14, 46.06], [-6.75, 1.16, 46.06], [-1.65, 3.78, 46.06], [-8.18, 2.47, 45.08], [-8.18, 7.45, 45.08], [-3.08, 7.46, 45.08], [-3.08, 2.47, 45.08], [-0.52, 5.3, 45.08], [-5.63, 9.61, 45.08], [-5.63, 4.62, 45.08], [-0.53, 0.31, 45.08], [-6.75, 6.14, 44.1], [-1.65, 8.77, 44.1], [-9.61, 3.78, 44.1], [-4.51, 1.16, 44.1], [-2.09, 6.04, 43.73], [-4.07, 3.88, 43.73], [-9.17, 1.05, 43.73], [-7.19, 8.87, 43.73], [-1.74, 1.53, 43.65], [-9.52, 6.52, 43.65], [-6.84, 3.4, 43.65], [-4.42, 8.39, 43.65], [-3.08, 9.95, 42.87], [-8.18, 4.96, 42.87], [-5.97, 7.46, 42.53], [-5.29, 2.47, 42.53], [-0.19, 2.47, 42.53], [-0.86, 7.46, 42.53], [-8.18, 9.95, 42.18], [-3.08, 4.96, 42.18], [-9.52, 8.39, 41.4], [-1.74, 3.4, 41.4], [-4.42, 6.52, 41.4], [-6.84, 1.53, 41.4], [-9.17, 3.88, 41.32], [-7.19, 6.04, 41.32], [-2.09, 8.87, 41.32], [-4.07, 1.05, 41.32], [-4.51, 3.78, 40.95], [-9.61, 1.15, 40.95], [-1.65, 6.14, 40.95], [-6.75, 8.77, 40.95], [-3.08, 7.45, 39.97], [-3.08, 2.47, 39.97], [-8.18, 2.47, 39.97], [-8.18, 7.46, 39.97], [-5.63, 0.31, 39.97], [-0.52, 4.62, 39.97], [-0.53, 9.61, 39.97], [-5.63, 5.3, 39.97], [-1.65, 1.16, 39.0], [-6.75, 3.78, 39.0], [-4.51, 8.77, 39.0], [-9.61, 6.14, 38.99], [-7.19, 1.05, 38.63], [-9.17, 8.87, 38.63], [-4.07, 6.04, 38.63], [-2.09, 3.88, 38.63], [-6.84, 6.52, 38.54], [-4.42, 1.53, 38.55], [-1.74, 8.39, 38.55], [-9.52, 3.4, 38.55], [-8.18, 4.96, 37.81], [-3.07, 9.95, 37.8], [-0.83, 2.45, 37.43], [-0.17, 7.47, 37.44], [-5.32, 7.46, 37.43], [-5.98, 2.47, 37.44], [-3.1, 4.95, 37.06], [-8.17, 9.93, 37.1], [-4.45, 3.41, 36.12], [-6.86, 8.37, 36.27], [-9.49, 1.49, 36.34], [-1.73, 6.51, 36.17], [-4.12, 8.9, 36.23], [-2.03, 1.01, 36.22], [-7.22, 3.85, 36.3], [-9.1, 6.1, 36.3], [-9.62, 8.75, 35.87], [-4.49, 6.14, 35.77], [-6.72, 1.15, 35.9], [-1.72, 3.79, 35.82], [-8.1, 2.34, 34.82], [-8.25, 7.55, 34.75], [-3.06, 7.61, 34.95], [-3.07, 2.31, 34.94], [-0.36, 5.27, 35.04], [-5.67, 9.65, 34.86], [-5.82, 4.65, 34.94], [-0.45, 0.27, 34.87], [-6.77, 6.15, 33.79], [-1.74, 8.88, 33.93], [-9.62, 3.68, 34.16], [-4.39, 1.05, 33.94], [-9.23, 0.99, 33.54], [-7.08, 8.91, 33.52], [-1.87, 1.75, 33.23], [-9.6, 6.42, 33.56], [-6.82, 3.46, 33.53], [-4.24, 8.17, 33.26], [-3.05, 9.97, 32.74], [-8.3, 4.88, 32.81], [-6.0, 7.54, 32.42], [-0.06, 2.44, 32.49], [-9.29, 3.8, 31.38], [-7.69, 6.86, 31.28]], "relaxed_positions_A": [[-5.95, 4.88, 6.66], [-5.96, 1.92, 6.66], [-4.25, 0.9, 8.16], [-4.25, 3.4, 9.06], [-5.95, 0.9, 9.92], [-5.96, 3.39, 10.82], [-4.25, 2.37, 12.31], [-4.25, 4.4, 12.34], [-5.96, 1.03, 15.37], [-5.96, 3.06, 15.4], [-4.25, 2.03, 16.89], [-4.25, 4.53, 17.78], [-5.96, 2.03, 18.66], [-5.96, 4.53, 19.56], [-4.25, 3.51, 21.05], [-4.25, 0.55, 21.07], [-5.96, 2.17, 24.11], [-5.96, 4.2, 24.14], [-4.25, 3.17, 25.62], [-4.23, 0.65, 26.54], [-5.93, 3.17, 27.4], [-6.06, 0.68, 28.17], [-4.22, 4.73, 29.86], [-4.34, 1.64, 29.73], [-5.95, 9.86, 6.66], [-5.96, 6.91, 6.66], [-4.25, 5.89, 8.16], [-4.25, 8.39, 9.06], [-5.95, 5.89, 9.92], [-5.96, 8.38, 10.82], [-4.25, 7.36, 12.31], [-4.25, 9.39, 12.34], [-5.96, 6.02, 15.37], [-5.96, 8.05, 15.4], [-4.25, 7.02, 16.89], [-4.25, 9.52, 17.78], [-5.96, 7.02, 18.66], [-5.96, 9.52, 19.56], [-4.25, 8.49, 21.05], [-4.25, 5.53, 21.07], [-5.96, 7.16, 24.11], [-5.96, 9.18, 24.14], [-4.25, 8.16, 25.62], [-4.24, 5.68, 26.51], [-5.93, 8.18, 27.42], [-5.88, 5.7, 28.27], [-3.9, 9.69, 30.31], [-4.5, 6.77, 30.07], [-2.55, 4.88, 6.66], [-2.56, 1.92, 6.66], [-0.85, 0.9, 8.16], [-0.85, 3.4, 9.06], [-2.55, 0.9, 9.92], [-2.55, 3.39, 10.82], [-0.85, 2.37, 12.31], [-0.85, 4.4, 12.34], [-2.55, 1.03, 15.37], [-2.55, 3.06, 15.4], [-0.85, 2.03, 16.89], [-0.85, 4.53, 17.78], [-2.55, 2.03, 18.66], [-2.55, 4.53, 19.56], [-0.85, 3.51, 21.05], [-0.85, 0.55, 21.07], [-2.55, 2.17, 24.11], [-2.55, 4.2, 24.14], [-0.85, 3.17, 25.62], [-0.85, 0.68, 26.55], [-2.57, 3.16, 27.42], [-2.51, 0.64, 28.34], [-0.92, 4.57, 29.66], [-0.87, 1.63, 29.9], [-2.55, 9.86, 6.66], [-2.56, 6.91, 6.66], [-0.85, 5.89, 8.16], [-0.85, 8.39, 9.06], [-2.55, 5.89, 9.92], [-2.55, 8.38, 10.82], [-0.85, 7.36, 12.31], [-0.85, 9.39, 12.34], [-2.55, 6.02, 15.37], [-2.55, 8.05, 15.4], [-0.85, 7.02, 16.89], [-0.85, 9.52, 17.78], [-2.55, 7.02, 18.66], [-2.55, 9.52, 19.56], [-0.85, 8.49, 21.05], [-0.85, 5.53, 21.07], [-2.55, 7.16, 24.11], [-2.55, 9.18, 24.14], [-0.85, 8.16, 25.62], [-0.9, 5.67, 26.47], [-2.56, 8.16, 27.45], [-2.54, 5.7, 28.27], [-0.69, 9.57, 29.81], [-0.92, 6.58, 29.9], [-9.35, 4.88, 6.66], [-9.36, 1.92, 6.66], [-7.66, 0.9, 8.16], [-7.66, 3.4, 9.06], [-9.36, 0.9, 9.92], [-9.36, 3.39, 10.82], [-7.66, 2.37, 12.31], [-7.66, 4.4, 12.34], [-9.36, 1.03, 15.37], [-9.36, 3.06, 15.4], [-7.66, 2.03, 16.89], [-7.66, 4.53, 17.78], [-9.36, 2.03, 18.66], [-9.36, 4.53, 19.56], [-7.66, 3.51, 21.05], [-7.66, 0.55, 21.07], [-9.36, 2.17, 24.11], [-9.36, 4.2, 24.14], [-7.66, 3.17, 25.62], [-7.7, 0.69, 26.48], [-9.37, 3.15, 27.39], [-9.34, 0.66, 28.31], [-7.57, 4.54, 29.54], [-7.71, 1.62, 29.88], [-9.35, 9.86, 6.66], [-9.36, 6.91, 6.66], [-7.66, 5.89, 8.16], [-7.66, 8.39, 9.06], [-9.36, 5.89, 9.92], [-9.36, 8.38, 10.82], [-7.66, 7.36, 12.31], [-7.66, 9.39, 12.34], [-9.36, 6.02, 15.37], [-9.36, 8.05, 15.4], [-7.66, 7.02, 16.89], [-7.66, 9.52, 17.78], [-9.36, 7.02, 18.66], [-9.36, 9.52, 19.56], [-7.66, 8.49, 21.05], [-7.66, 5.53, 21.07], [-9.36, 7.16, 24.11], [-9.36, 9.18, 24.14], [-7.66, 8.16, 25.62], [-7.66, 5.7, 26.53], [-9.37, 8.15, 27.41], [-9.5, 5.62, 28.22], [-7.48, 9.58, 29.75], [-7.76, 6.52, 29.76], [-1.84, 6.13, 53.82], [-4.25, 3.78, 53.82], [-5.09, 2.48, 52.6], [-1.0, 7.43, 52.6], [-8.15, 9.94, 52.06], [-3.05, 4.96, 52.57], [-9.34, 8.2, 51.91], [-1.71, 3.5, 51.55], [-4.39, 6.41, 51.55], [-6.96, 1.71, 51.9], [-1.97, 8.91, 51.53], [-4.12, 1.0, 51.53], [-4.5, 3.68, 50.96], [-9.52, 1.11, 51.05], [-1.61, 6.23, 50.96], [-6.78, 8.8, 51.05], [-3.12, 7.52, 50.27], [-2.98, 2.39, 50.27], [-8.13, 2.37, 50.12], [-8.18, 7.54, 50.12], [-5.5, 0.26, 50.18], [-0.71, 4.63, 50.11], [-0.6, 9.65, 50.18], [-5.39, 5.28, 50.11], [-1.62, 1.17, 49.16], [-6.78, 3.79, 49.25], [-4.48, 8.74, 49.16], [-9.53, 6.13, 49.25], [-7.11, 1.01, 48.86], [-9.2, 8.9, 48.86], [-4.0, 6.09, 48.74], [-2.1, 3.82, 48.73], [-6.79, 6.49, 48.91], [-4.36, 1.5, 48.72], [-1.74, 8.41, 48.72], [-9.53, 3.42, 48.91], [-8.16, 4.95, 48.0], [-3.05, 9.94, 47.95], [-0.85, 2.46, 47.62], [-0.2, 7.46, 47.64], [-5.25, 7.45, 47.62], [-5.91, 2.46, 47.64], [-3.05, 4.96, 47.25], [-8.16, 9.94, 47.27], [-4.39, 3.4, 46.51], [-6.82, 8.39, 46.51], [-9.5, 1.52, 46.51], [-1.71, 6.51, 46.51], [-4.04, 8.87, 46.43], [-2.06, 1.04, 46.43], [-7.17, 3.88, 46.43], [-9.14, 6.03, 46.43], [-9.59, 8.76, 46.06], [-4.48, 6.14, 46.06], [-6.72, 1.15, 46.06], [-1.62, 3.77, 46.06], [-8.16, 2.46, 45.08], [-8.16, 7.45, 45.08], [-3.05, 7.45, 45.08], [-3.05, 2.46, 45.08], [-0.5, 5.29, 45.08], [-5.6, 9.6, 45.08], [-5.6, 4.62, 45.08], [-0.5, 0.31, 45.08], [-6.72, 6.14, 44.1], [-1.62, 8.76, 44.1], [-9.59, 3.77, 44.1], [-4.48, 1.15, 44.1], [-2.06, 6.03, 43.73], [-4.04, 3.88, 43.73], [-9.14, 1.04, 43.73], [-7.17, 8.87, 43.73], [-1.71, 1.52, 43.65], [-9.5, 6.51, 43.65], [-6.82, 3.4, 43.65], [-4.39, 8.39, 43.65], [-3.05, 9.94, 42.87], [-8.16, 4.96, 42.87], [-5.94, 7.45, 42.52], [-5.27, 2.46, 42.52], [-0.16, 2.46, 42.52], [-0.84, 7.45, 42.53], [-8.16, 9.94, 42.18], [-3.05, 4.96, 42.18], [-9.5, 8.39, 41.4], [-1.71, 3.4, 41.4], [-4.39, 6.51, 41.4], [-6.82, 1.52, 41.4], [-9.14, 3.88, 41.32], [-7.17, 6.03, 41.32], [-2.06, 8.87, 41.32], [-4.04, 1.04, 41.32], [-4.48, 3.77, 40.95], [-9.59, 1.15, 40.95], [-1.62, 6.14, 40.95], [-6.72, 8.76, 40.95], [-3.05, 7.45, 39.97], [-3.05, 2.46, 39.97], [-8.16, 2.46, 39.97], [-8.16, 7.45, 39.97], [-5.6, 0.31, 39.97], [-0.5, 4.62, 39.97], [-0.5, 9.6, 39.97], [-5.6, 5.29, 39.97], [-1.62, 1.15, 38.99], [-6.73, 3.77, 38.99], [-4.48, 8.76, 38.99], [-9.59, 6.14, 38.99], [-7.17, 1.04, 38.62], [-9.14, 8.87, 38.62], [-4.04, 6.03, 38.62], [-2.06, 3.88, 38.62], [-6.82, 6.51, 38.54], [-4.39, 1.52, 38.54], [-1.71, 8.39, 38.54], [-9.5, 3.4, 38.54], [-8.15, 4.95, 37.8], [-3.05, 9.94, 37.78], [-0.8, 2.45, 37.41], [-0.14, 7.47, 37.43], [-5.3, 7.46, 37.41], [-5.95, 2.46, 37.43], [-3.08, 4.94, 37.05], [-8.14, 9.92, 37.09], [-4.42, 3.4, 36.14], [-6.84, 8.36, 36.26], [-9.46, 1.49, 36.33], [-1.71, 6.51, 36.19], [-4.09, 8.89, 36.24], [-2.01, 1.01, 36.23], [-7.19, 3.85, 36.29], [-9.08, 6.1, 36.3], [-9.6, 8.75, 35.87], [-4.47, 6.12, 35.77], [-6.68, 1.12, 35.9], [-1.7, 3.78, 35.81], [-8.07, 2.33, 34.81], [-8.23, 7.55, 34.73], [-3.04, 7.6, 34.95], [-3.05, 2.31, 34.93], [-0.34, 5.26, 35.03], [-5.64, 9.63, 34.83], [-5.79, 4.64, 34.92], [-0.44, 0.27, 34.84], [-6.74, 6.15, 33.78], [-1.73, 8.87, 33.94], [-9.59, 3.67, 34.16], [-4.36, 1.04, 33.94], [-9.19, 0.99, 33.53], [-7.08, 8.89, 33.49], [-1.81, 1.71, 33.27], [-9.59, 6.42, 33.58], [-6.78, 3.45, 33.53], [-4.27, 8.2, 33.32], [-3.03, 9.95, 32.72], [-8.26, 4.89, 32.82], [-5.99, 7.55, 32.38], [-0.03, 2.44, 32.47], [-9.25, 3.81, 31.4], [-7.73, 6.86, 31.28]], "largest_force_eV_per_A": 0.042}, "notes_on_the_results": {"warnings": ["In₂O₃'s bare levels, and so the dipole, are those of its partly filled plane, and may be far from a real surface's. So may the line-up, where the crystals hardly bond.", "In r²SCAN's narrower gaps the two crystals' bands overlap, so charge that passes between them may make the offsets too small."]}, "run_times": ["structure search with the learned potential PET-MAD and D3 (304 atoms): 1,149 s on 16 vCPUs (AMD EPYC).", "r²SCAN+rVV10 potentials and edges of a bulk crystal in our DFT code, 2 runs (8 to 40 atoms): 4 to 42 s each on 16 vCPUs (AMD EPYC, Intel Xeon).", "HSE06 band edges of a bulk crystal in our DFT code (8 atoms): 6 s on 16 vCPUs (AMD EPYC).", "HSE06 band edges of a bulk crystal in our DFT code (40 atoms): 15 s on 60 vCPUs (AMD EPYC).", "r²SCAN+rVV10 relaxation of a slab in our DFT code, 5 runs (144 to 304 atoms): 124 to 1,727 s each on 16 vCPUs (Intel Xeon).", "r²SCAN+rVV10 single point of a slab in our DFT code, 5 runs (144 to 304 atoms): 76 to 607 s each on 16 vCPUs (Intel Xeon)."]}